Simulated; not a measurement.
{"property": "nucleation of a metal on a surface: a small cluster, flat against heaped", "metal": "W", "atoms": 3, "substrate": "bare α-MoO₃(010)", "series": ["W clusters on bare α-MoO₃(010), by the number of atoms", "Clusters of 3 atoms on bare α-MoO₃(010), by the metal", "Clusters of 3 W atoms, by the substrate"], "slab": "The slab was cut from the bulk crystal, with one double layer of octahedra, of which the lower Mo and two in three of their O are held. Its cell has 72 atoms. The face's indices are those of the setting Pbnm. The slab is one sheet. A metal can give electrons to this oxide's low empty band. Its energies would then depend more on the cell, the k-mesh and any self-trapping, which weren't tested here.", "method": "Plane-wave PAW DFT, with a dipole correction, a 2×2 k-mesh shifted off Γ and 0.03 eV of Gaussian smearing, from which the energies are extrapolated to none. r²SCAN+rVV10 (cutoff 570 eV) chose the structures. PBEsol (510 eV) and rev-vdW-DF2 (510 eV) relaxed those again wherever they give a value, with no wider search. All are on r²SCAN+rVV10's lattice. In the DFT code each final energy had a search for lower electronic states with collinear spins, which doesn't try every magnetic order. There is no spin–orbit, zero-point or thermal term, and no vibrations were calculated. The free atom is in each method's lowest state, which needn't be the real atom's.", "search": "The learned potentials PET-MAD-S v1.6.0 and PET-OMat-S v1.0.0 (with D3) and a third one relaxed 474 random, grown and altered starts, some of them as deep as the lone adatom, and any that split or came within 4.3 Å of its periodic image was dropped. r²SCAN+rVV10 at 450 eV on a 1×1 k-mesh shifted off Γ began to relax 33 of their low structures, and went on with 10, of which 4 had the full settings. A potential also chose some of the relaxations' steps, but every structure here ends on DFT's own forces (at most 0.06 eV/Å, or 0.08 in the other relaxed methods).", "definitions": "A cluster is heaped if an atom sits on top of others, or stands over 1.2 Å above one and clearly further from the slab, so an upright one counts. Any other is called flat, and can be tilted, puckered or even three-dimensional. Either may be a saddle. One under which a bond of the slab has parted counts apart, as reacted. Reactions, alloying and defects weren't searched for. But for their difference, the energies are of the lower of flat and heaped, and a positive binding is a gain.", "known_errors": "This method missed our own marks against measurements. In r²SCAN+rVV10, dimers' binding on metals had a median error of 47% (0.09 eV; always guessing the measured median gives 34%), too strong in 6 of 14, with the right sign in 10 of 11 changes over 0.1 eV. Lone atoms' binding, nearly all on metals, had a median error of 26% (0.53 eV; always guessing the measured median gives 15%), too strong in 21 of 26, with the right sign in 48 of 62 changes over 0.1 eV. Whether the flat cluster of six is the lower gave the observed wetting in 50 of 59 pairs, and wrongly said 'wets' in 9 and 'does not wet' in 0, while guessing that metals alone are wetted gets 50. No nitride, silica or passivated face was among these. A search of twice the effort from another seed, on 25 random pairs of this sort, ended over 0.1 eV lower for 8 of 129 structures and as much higher for 1 (by at most 1.2 eV, or 11% of that one's binding against free atoms). It found 6 forms that the first hadn't, and missed 3. With a denser mesh (and a metal one layer thicker) or a wider sheet, the binding per atom of 12 clusters of four against free atoms moved by at most 0.09 eV (2%). Heaped less flat moved by at most 0.11 eV (10% of its mean size), but for one case whose new search missed the lowest heap, by 2.0 eV.", "doubts": ["Some of these results are doubtful; see the notes after them."], "note": "Its flat form's atoms differ in height by 1.7 Å, so that form isn't a level layer.", "energies_eV": {"heaped less flat, for the whole cluster (positive if flat is lower)": {"r²SCAN+rVV10": -0.37, "PBEsol": -0.47, "rev-vdW-DF2": -0.67}, "binding per atom, against lone adatoms": {"r²SCAN+rVV10": -0.35}, "binding of the last atom, against a lone adatom": {"r²SCAN+rVV10": -0.47}, "energy per atom over the bulk metal": {"r²SCAN+rVV10": 1.56, "PBEsol": 1.32, "rev-vdW-DF2": 1.35}, "binding per atom, against free atoms": {"r²SCAN+rVV10": 6.8, "PBEsol": 7.83, "rev-vdW-DF2": 7.39}}, "agreement_on_the_sign": {"heaped less flat, for the whole cluster (positive if flat is lower)": "all 3 methods agree"}, "reacted_over_the_lowest_intact_in_r²SCAN+rVV10_eV": -0.51, "structures_in_r²SCAN+rVV10": {"surface_cell_ang": [[11.04, 0.0], [0.0, 11.71]], "flat": {"shape": "planar", "raised_atoms": 0, "distances_between_neighbours_ang": [2.49, 2.59], "each_atom's_nearest_in_the_slab_ang": ["O 1.95, O 1.96, O 2.10, O 2.18, O 2.19", "O 1.82, O 2.01", "O 1.96, O 1.96, O 1.96, O 1.99, O 2.10"], "heights_over_the_clean_slab's_highest_atom_but_H_ang": [-1.07, 0.59, -0.49], "largest_move_of_a_slab_atom_but_H_ang": 1.07, "bader_charge_e": 5.23, "atoms'_Hirshfeld_moments_muB": [0.0, 0.0, 0.0], "moment_of_the_cell_muB": 0.0, "highest_filled_and_lowest_empty_level_on_the_mesh_from_the_vacuum_eV": [-5.24, -5.06], "binding_within_the_cluster_lifted_off_and_frozen_eV": 5.5, "binding_of_that_frozen_cluster_to_the_slab_eV": 14.52, "distance_to_its_periodic_image_ang": 7.6, "atoms_from_its_middle_ang": ["W 0.06 1.99 -0.75", "W -0.24 0.16 0.92", "W 0.18 -2.15 -0.17"], "nearest_slab_atoms_ang": ["O -2.03 -0.04 0.65", "O 1.80 1.92 -1.63", "O -1.16 -3.49 0.33", "O -1.28 -1.92 -1.45", "O 1.56 -2.01 -1.56", "O -1.73 1.97 -1.56", "O 1.47 -3.59 0.31", "O 1.52 -0.76 0.66", "O 0.02 0.40 -2.11", "O 1.37 3.46 0.19", "O -1.17 3.53 0.20", "O 0.07 3.93 -1.99", "O 0.09 -4.14 -1.96", "Mo 1.77 -0.07 -1.28", "Mo -1.80 -0.02 -1.39", "Mo 1.96 3.99 -1.41", "Mo -1.82 4.05 -1.37", "Mo 1.94 -4.05 -1.41", "Mo -1.75 -3.98 -1.37", "O 0.07 1.92 -4.03"]}, "heaped": {"shape": "planar", "raised_atoms": 2, "distances_between_neighbours_ang": [2.52, 2.53, 2.58], "each_atom's_nearest_in_the_slab_ang": ["O 1.97, O 1.97, O 2.06, O 2.06", "O 1.87, O 1.88", "O 1.87, O 1.88"], "heights_over_the_clean_slab's_highest_atom_but_H_ang": [-1.78, 0.4, 0.36], "largest_move_of_a_slab_atom_but_H_ang": 0.6, "bader_charge_e": 4.13, "atoms'_Hirshfeld_moments_muB": [0.0, -0.2, 0.1], "moment_of_the_cell_muB": -2.0, "work_function_eV": 5.4, "binding_within_the_cluster_lifted_off_and_frozen_eV": 6.59, "binding_of_that_frozen_cluster_to_the_slab_eV": 13.8, "distance_to_its_periodic_image_ang": 9.1, "atoms_from_its_middle_ang": ["W -0.15 0.02 -1.44", "W 0.09 1.28 0.74", "W 0.06 -1.30 0.70"], "nearest_slab_atoms_ang": ["O 1.84 -1.84 0.59", "O -1.59 2.05 0.43", "O 1.89 1.78 0.56", "O -1.66 -2.07 0.60", "O -2.11 0.14 -1.56", "O 1.79 0.01 -1.78", "O -0.28 -1.94 -2.04", "O -0.27 1.99 -2.02", "O -0.25 -0.01 -4.00", "Mo 1.65 2.02 -1.34", "Mo 1.64 -2.07 -1.35", "Mo -2.12 -1.93 -1.28", "Mo -2.18 2.25 -1.44", "Mo -0.25 1.73 -4.22", "O 1.60 1.97 -3.59"]}, "reacted": {"shape": "a line", "distances_between_neighbours_ang": [3.14, 3.17], "each_atom's_nearest_in_the_slab_ang": ["O 1.79, O 1.97, O 2.02, O 2.05, O 2.06", "O 1.69", "O 1.79, O 1.95"], "heights_over_the_clean_slab's_highest_atom_but_H_ang": [-0.47, -0.62, 0.02], "slab_bonds_parted": {"Mo–O": 4}, "largest_move_of_a_slab_atom_but_H_ang": 2.24, "bader_charge_e": 7.85, "atoms'_Hirshfeld_moments_muB": [-0.3, 0.0, -0.8], "moment_of_the_cell_muB": -2.0, "highest_filled_and_lowest_empty_level_on_the_mesh_from_the_vacuum_eV": [-5.85, -5.57], "distance_to_its_periodic_image_ang": 5.0, "atoms_from_its_middle_ang": ["W 0.07 0.31 -0.11", "W -3.10 0.31 -0.27", "W 3.03 -0.62 0.38"], "nearest_slab_atoms_ang": ["O -3.79 0.55 1.26", "O 4.65 -1.36 0.48", "O 1.23 0.32 1.25", "O -3.30 -1.52 -0.89", "O 1.86 -2.18 0.45", "O -1.43 -0.82 0.51", "O -3.28 1.85 -1.49", "O 0.44 1.94 -1.24", "O -4.95 0.23 -1.13", "O 1.77 -0.11 -1.18", "O -1.50 1.59 0.23", "O 3.74 1.27 -0.19", "O -1.36 0.15 -1.74", "Mo 2.24 -2.25 -1.40", "Mo -1.29 -1.77 -1.33", "O 3.94 -1.82 -2.07", "Mo -1.44 2.43 -1.57", "O 0.46 -2.14 -2.02", "Mo -5.32 -1.80 -1.29", "Mo 2.57 2.07 -1.55"]}}, "lone_adatom": {"binding_against_the_free_atom_eV": {"r²SCAN+rVV10": 7.14}, "in_r²SCAN+rVV10": {"each_atom's_nearest_in_the_slab_ang": ["O 1.74, O 1.88, O 1.90, O 1.92"], "heights_over_the_clean_slab's_highest_atom_but_H_ang": [-0.62], "largest_move_of_a_slab_atom_but_H_ang": 1.36, "bader_charge_e": 2.93, "atoms'_Hirshfeld_moments_muB": [0.1], "moment_of_the_cell_muB": 0.0, "highest_filled_and_lowest_empty_level_on_the_mesh_from_the_vacuum_eV": [-6.33, -6.22]}}, "free_atom's_unpaired_electrons": {"r²SCAN+rVV10": 6.0, "PBEsol": 6.0, "rev-vdW-DF2": 6.0, "HSE06+D3(BJ)": 6.0}, "bulk_metal_cohesive_energy_eV": {"r²SCAN+rVV10": 8.35, "PBEsol": 9.14, "rev-vdW-DF2": 8.73}, "clean_slab_in_r²SCAN+rVV10": {"band_edges_from_the_vacuum_on_a_2x2_mesh_through_Gamma_eV": [-8.91, -6.58]}, "other_runs": "Those of the lone adatom, the clean slab and the other references are in this pair's record of two atoms, and each smaller cluster's in its own.", "notes_on_the_results": {"doubts": ["The lone adatom lies 0.6 Å below the slab's highest atom but H, and so in the surface or a hollow of it.", "An atom of the flat cluster lies 1.1 Å below the slab's highest atom but H, and so in the surface or a hollow of it.", "Under the heaped cluster, a slab atom over 4.5 Å away moved by 0.4 Å, so its energy may include a change of the surface itself.", "An atom of the heaped cluster lies 1.8 Å below the slab's highest atom but H, and so in the surface or a hollow of it.", "The lowest cluster of 2 lies at another depth than this size's, by over 1.5 Å. So a binding that counts from such a one includes a change of place, and can be large and of either sign.", "With 1, 2 and 3 W a reacted structure lies lower in r²SCAN+rVV10, so the intact ones that the energies use are only metastable.", "The program questioned the state or energy of the lone adatom in HSE06+D3(BJ) (dispersion_reference_change), the flat cluster of 2 in HSE06+D3(BJ) (dispersion_reference_change), the heaped cluster of 2 in HSE06+D3(BJ) (dispersion_reference_change) and the clean slab in HSE06+D3(BJ) (dispersion_reference_change)."]}, "run_times": ["relaxations with a learned potential, and not DFT, 4 runs (75 atoms): 1 to 17 s each on one shared H100.", "search for a cluster's structures on the learned potential PET-MAD-S v1.6.0 (75 atoms): 784 s on 8 vCPUs (Intel Xeon).", "search for a cluster's structures on the learned potential PET-OMat-S v1.0.0 (75 atoms): 1,027 s on 8 vCPUs (AMD EPYC).", "r²SCAN+rVV10 points of a first look at a cluster, in the DFT code, 9 runs (75 atoms): 213 to 1,380 s each on 8 vCPUs (AMD EPYC, AMD EPYC 9755, Intel Xeon).", "r²SCAN+rVV10 points of a first look at a cluster (first steps chosen on PET-MAD-S v1.6.0, corrected to them), in the DFT code, 6 runs (75 atoms): 242 to 538 s each on 8 vCPUs (AMD EPYC, AMD EPYC 9755, Intel Xeon).", "r²SCAN+rVV10 points of a first look at a cluster (first steps chosen on PET-OMat-S v1.0.0, corrected to them), in the DFT code, 8 runs (75 atoms): 213 to 984 s each on 8 vCPUs (AMD EPYC, AMD EPYC 9755, Intel Xeon).", "r²SCAN+rVV10 points that relax a cluster (first steps chosen on PET-MAD-S v1.6.0, corrected to them), in the DFT code, 5 runs (75 atoms): 693 to 2,607 s each on 8 vCPUs (AMD EPYC 9755, Intel Xeon).", "r²SCAN+rVV10 points that relax a cluster, in the DFT code, 3 runs (75 atoms): 671 to 1,806 s each on 8 vCPUs (AMD EPYC 9755, Intel Xeon).", "r²SCAN+rVV10 points that relax a cluster (first steps chosen on PET-OMat-S v1.0.0, corrected to them), in the DFT code, 2 runs (75 atoms): 1,350 to 2,211 s each on 8 vCPUs (Intel Xeon).", "r²SCAN+rVV10 points that relax a cluster, with the search for lower states (first steps chosen on PET-MAD-S v1.6.0, corrected to them), in the DFT code, 3 runs (75 atoms): 1,319 to 1,703 s each on 16 vCPUs (Intel Xeon 6975P-C).", "search for a cluster's structures at the lone adatom's depth, on the learned potential PET-MAD-S v1.6.0, 3 runs (75 atoms): 140 to 155 s each on 16 vCPUs (Intel Xeon).", "search for a cluster's structures at the lone adatom's depth, on the learned potential PET-OMat-S v1.0.0, 3 runs (75 atoms): 110 to 256 s each on 16 vCPUs (AMD EPYC, Intel Xeon).", "r²SCAN+rVV10 points that relax a cluster, with the search for lower states (first steps chosen on PET-OMat-S v1.0.0, corrected to them), in the DFT code (75 atoms): 3,233 s on 16 vCPUs (AMD EPYC).", "r²SCAN+rVV10 points of a first look at a cluster (first steps chosen on PET-MAD-S v1.6.0, corrected to them), in the DFT code, 5 runs (75 atoms): 25 to 40 s each on one H100.", "r²SCAN+rVV10 points of a first look at a cluster (first steps chosen on PET-OMat-S v1.0.0, corrected to them), in the DFT code, 5 runs (75 atoms): 24 to 46 s each on one H100.", "PBEsol points that relax a cluster, with the search for lower states (first steps chosen on PET-MAD-S v1.6.0, corrected to them), in the DFT code, 2 runs (75 atoms): 526 to 810 s each on 16 vCPUs (AMD EPYC).", "rev-vdW-DF2 points that relax a cluster, with the search for lower states (first steps chosen on PET-MAD-S v1.6.0, corrected to them), in the DFT code, 2 runs (75 atoms): 1,019 to 1,162 s each on 16 vCPUs (Intel Xeon, Intel Xeon 6975P-C).", "r²SCAN+rVV10 single points of a cluster lifted off its slab, with the search for lower states, in the DFT code, 2 runs (3 atoms): 329 to 794 s each on 8 vCPUs (AMD EPYC, AMD EPYC 9755).", "rev-vdW-DF2 points that relax a cluster, with the search for lower states, in the DFT code (75 atoms): 1,151 s on 16 vCPUs (Intel Xeon)."]}